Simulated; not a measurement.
{"series": "Adsorption of PH3 on wurtzite ZnO(10-10)", "what_changes": "how the surface is ended", "about": "These values are gathered from the members' own records, and the series may have further members that aren't given here. A pair of members is compared in the methods that have both. The methods disagree on it if two put it in opposite orders, each by more than any stated margin, and it's otherwise too close to tell if one is within that margin. Signs are counted likewise. A percentage is null where the mean size is within the margin. Agreement between methods doesn't show that they're right.", "quantities": [{"quantity": "adsorption energy, in eV", "methods_and_checks": ["Plane-wave PAW DFT, with one adsorbate in a periodic slab's cell. A learned potential proposed the poses, r²SCAN+rVV10 relaxed the best, and the other functionals took its lowest structure, which they relaxed again on metals and left as it was elsewhere, so another form may be lower in them. Each value is for the lowest structure found in which the adsorbate stays whole, counted from the clean slab and the free adsorbate, and is negative for binding. A member that reacted in every start, or in effect in its lowest structure, is missing. Reactions weren't searched for and no barrier was calculated, so a member with no remark on a lower product may be only metastable too. Members can also differ in their cell, as each one's coverage shows, and unlike surfaces in their slab's thickness and in how fully they're ended."], "members": [{"member": "bare wurtzite ZnO(10-10)", "note": "0.7 per nm²; P bonded to the surface's Zn at 2.38 Å; its class is unchecked against measurements", "r²SCAN+rVV10": -1.05, "rev-vdW-DF2": -0.94, "RPBE-D3": -0.99, "HSE06-D3": -1.05, "ωB97M-V": -0.96}, {"member": "fluorinated wurtzite ZnO(10-10), with 11.9 F per nm²", "note": "0.7 per nm²; P bonded to the surface's Zn at 2.35 Å, with 1 Zn–O bond of the slab opened; counted from a metastable form of the clean slab; its class is unchecked against measurements", "r²SCAN+rVV10": -0.83, "rev-vdW-DF2": -0.79, "RPBE-D3": -0.74, "HSE06-D3": -0.81, "ωB97M-V": -0.77}, {"member": "hydroxylated wurtzite ZnO(10-10), with 3.0 terminal OH, 3.0 bridging OH and 3.0 H₂O per nm²", "note": "0.7 per nm²; no bond to the surface; its class is unchecked against measurements", "r²SCAN+rVV10": -0.34, "rev-vdW-DF2": -0.27, "RPBE-D3": -0.31, "HSE06-D3": -0.36, "ωB97M-V": -0.34}], "agreement": {"margin": 0.05, "all methods": {"on_each_member's_sign": {"agree": 3, "disagree": 0}, "on_each_pair's_order": {"agree": 3, "disagree": 0}}, "rev-vdW-DF2 against r²SCAN+rVV10": {"on_each_member's_sign": {"agree": 3, "disagree": 0}, "on_each_pair's_order": {"agree": 3, "disagree": 0}, "mean_difference": 0.0733, "mean_absolute_difference_as_percent_of_the_mean_size": 9.9, "mean_absolute_difference_in_changes_between_members_as_percent_of_their_mean_size": 9.9}, "RPBE-D3 against r²SCAN+rVV10": {"on_each_member's_sign": {"agree": 3, "disagree": 0}, "on_each_pair's_order": {"agree": 3, "disagree": 0}, "mean_difference": 0.06, "mean_absolute_difference_as_percent_of_the_mean_size": 8.1, "mean_absolute_difference_in_changes_between_members_as_percent_of_their_mean_size": 8.5}, "HSE06-D3 against r²SCAN+rVV10": {"on_each_member's_sign": {"agree": 3, "disagree": 0}, "on_each_pair's_order": {"agree": 3, "disagree": 0}, "mean_difference": 0.0, "mean_absolute_difference_as_percent_of_the_mean_size": 1.8, "mean_absolute_difference_in_changes_between_members_as_percent_of_their_mean_size": 5.6}, "ωB97M-V against r²SCAN+rVV10": {"on_each_member's_sign": {"agree": 3, "disagree": 0}, "on_each_pair's_order": {"agree": 3, "disagree": 0}, "mean_difference": 0.05, "mean_absolute_difference_as_percent_of_the_mean_size": 6.8, "mean_absolute_difference_in_changes_between_members_as_percent_of_their_mean_size": 12.7}}}]}